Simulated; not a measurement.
{"series": "Wet etching by OH⁻, with 3 further water molecules: MF₂(H₂O)–NHM(OH)₂(H₂O)", "what_changes": "the element M", "about": "These values are gathered from the members' own records, and the series may have further members that aren't given here. A pair of members is compared in the methods that have both. The methods disagree on it if two put it in opposite orders, each by more than any stated margin, and it's otherwise too close to tell if one is within that margin. Signs are counted likewise. A percentage is null where the mean size is within the margin. Agreement between methods doesn't show that they're right.", "quantities": [{"quantity": "the free-energy barrier at 25 °C, in kJ/mol, as the largest rise from the separate reactants, their complex or an intermediate", "methods_and_checks": ["Each cluster is a free molecule, whose name gives the bond that breaks after a dash, or as atoms 1 and 2 of its SMILES, and one step's rate isn't a film's etch rate. The functionals' values are def2-TZVPD single points by PySCF 2.15.1, in SMD water unless another continuum is named, on B3LYP-D4's structures, which a learned potential proposed, and with B3LYP-D4's vibrations. Any CCSD(T) is Psi4 1.11's DLPNO, with MP2's correction to the basis limit and ωB97M-V's solvation. The separate reactants are the cluster alone, and the etchant with its waters, each at 1 mol/L but for water, which is pure. Every method's barrier is along the path whose top is the lowest found by ωB97M-V, though it may start from a minimum beside that path, and every method's highest free energy is on that same path, which needn't be the lowest by the other methods. These calculations missed their check against measurements. ωB97M-V's barriers are 13 kJ/mol (17%) off on average for molecules in water, and order 49 of 53 clearly different pairs rightly, but its differences are about as far off as the measured ones are large. Against films' etch rates it's 27 kJ/mol (30%) off for Si, Ge and their compounds, and 44 (54%) too low for metals' oxides. It orders only 24 of 35 clear pairs of films rightly, and wrongly makes nitride faster than silica in dilute HF, and Ge slower than Si in H₂O₂.", "A metal starts with at most four neighbours here, fewer than it has in many solids, and so may react far more easily than its film. Its levels include its uptake of water, which is taken to be fast, so they aren't like for like with a nonmetal's. It can take up only the case's own few waters, which it shares with any second metal, so it may still have too few.", "Water's own path also runs in such a bath, so a barrier above water's doesn't mean that this etchant slows the step."], "members": [{"member": "AlF₂(H₂O)–NHAl(OH)₂(H₂O)", "note": "Hydrolysis. The cluster's form has NH₂(Al)(Al) and OH(Al) in place of the named form's NH(Al)(Al) and OH₂(Al), since none was found that is clearly lower by ωB97M-V.", "ωB97M-V": 39.6, "PBE0-D3(BJ)": 37.3, "r²SCAN-D4": 39.2, "LC-ωPBE-D3(BJ)": 41.7, "ωB97M-V in C-PCM": 26.7}, {"member": "GaF₂(H₂O)–NHGa(OH)₂(H₂O)", "note": "Hydrolysis. The cluster's form has NH₂(Ga)(Ga) and OH(Ga) in place of the named form's NH(Ga)(Ga) and OH₂(Ga), since none was found that is clearly lower by ωB97M-V.", "ωB97M-V": 52.6, "PBE0-D3(BJ)": 49.7, "r²SCAN-D4": 53.6, "LC-ωPBE-D3(BJ)": 53.0, "ωB97M-V in C-PCM": 44.5}, {"member": "InF₂(H₂O)–NHIn(OH)₂(H₂O)", "note": "Hydrolysis. The cluster's form has NH₂(In)(In) and OH(In) in place of the named form's NH(In)(In) and OH₂(In), since none was found that is clearly lower by ωB97M-V.", "ωB97M-V": 62.9, "PBE0-D3(BJ)": 63.3, "r²SCAN-D4": 58.5, "LC-ωPBE-D3(BJ)": 66.0, "ωB97M-V in C-PCM": 53.5}, {"member": "ScF₂(H₂O)–NHSc(OH)₂(H₂O)", "note": "Hydrolysis. The cluster's form has NH₂(Sc)(Sc) and OH(Sc) in place of the named form's NH(Sc)(Sc) and OH₂(Sc), since none was found that is clearly lower by ωB97M-V.", "ωB97M-V": 45.1, "PBE0-D3(BJ)": 49.4, "r²SCAN-D4": 43.4, "LC-ωPBE-D3(BJ)": 46.6, "ωB97M-V in C-PCM": 49.1}], "agreement": {"margin": 4.0, "all methods": {"on_each_member's_sign": {"agree": 4, "disagree": 0}, "on_each_pair's_order": {"agree": 5, "disagree": 1}}, "PBE0-D3(BJ) against ωB97M-V": {"on_each_member's_sign": {"agree": 4, "disagree": 0}, "on_each_pair's_order": {"agree": 5, "disagree": 0, "too_close_to_tell": 1}, "mean_difference": -0.125, "mean_absolute_difference_as_percent_of_the_mean_size": 4.9, "mean_absolute_difference_in_changes_between_members_as_percent_of_their_mean_size": 31.4}, "r²SCAN-D4 against ωB97M-V": {"on_each_member's_sign": {"agree": 4, "disagree": 0}, "on_each_pair's_order": {"agree": 6, "disagree": 0}, "mean_difference": -1.38, "mean_absolute_difference_as_percent_of_the_mean_size": 3.7, "mean_absolute_difference_in_changes_between_members_as_percent_of_their_mean_size": 22.6}, "LC-ωPBE-D3(BJ) against ωB97M-V": {"on_each_member's_sign": {"agree": 4, "disagree": 0}, "on_each_pair's_order": {"agree": 6, "disagree": 0}, "mean_difference": 1.78, "mean_absolute_difference_as_percent_of_the_mean_size": 3.5, "mean_absolute_difference_in_changes_between_members_as_percent_of_their_mean_size": 11.2}, "ωB97M-V in C-PCM against ωB97M-V": {"on_each_member's_sign": {"agree": 4, "disagree": 0}, "on_each_pair's_order": {"agree": 5, "disagree": 1}, "mean_difference": -6.6, "mean_absolute_difference_as_percent_of_the_mean_size": 17.2, "mean_absolute_difference_in_changes_between_members_as_percent_of_their_mean_size": 67.2}}}, {"quantity": "the path's highest free energy above the separate reactants at 25 °C, in kJ/mol", "methods_and_checks": ["Each cluster is a free molecule, whose name gives the bond that breaks after a dash, or as atoms 1 and 2 of its SMILES, and one step's rate isn't a film's etch rate. The functionals' values are def2-TZVPD single points by PySCF 2.15.1, in SMD water unless another continuum is named, on B3LYP-D4's structures, which a learned potential proposed, and with B3LYP-D4's vibrations. Any CCSD(T) is Psi4 1.11's DLPNO, with MP2's correction to the basis limit and ωB97M-V's solvation. The separate reactants are the cluster alone, and the etchant with its waters, each at 1 mol/L but for water, which is pure. Every method's barrier is along the path whose top is the lowest found by ωB97M-V, though it may start from a minimum beside that path, and every method's highest free energy is on that same path, which needn't be the lowest by the other methods. These calculations missed their check against measurements. ωB97M-V's barriers are 13 kJ/mol (17%) off on average for molecules in water, and order 49 of 53 clearly different pairs rightly, but its differences are about as far off as the measured ones are large. Against films' etch rates it's 27 kJ/mol (30%) off for Si, Ge and their compounds, and 44 (54%) too low for metals' oxides. It orders only 24 of 35 clear pairs of films rightly, and wrongly makes nitride faster than silica in dilute HF, and Ge slower than Si in H₂O₂.", "A metal starts with at most four neighbours here, fewer than it has in many solids, and so may react far more easily than its film. Its levels include its uptake of water, which is taken to be fast, so they aren't like for like with a nonmetal's. It can take up only the case's own few waters, which it shares with any second metal, so it may still have too few.", "Water's own path also runs in such a bath, so a barrier above water's doesn't mean that this etchant slows the step."], "members": [{"member": "AlF₂(H₂O)–NHAl(OH)₂(H₂O)", "ωB97M-V": -16.0, "PBE0-D3(BJ)": -11.3, "r²SCAN-D4": -18.9, "LC-ωPBE-D3(BJ)": -4.8, "ωB97M-V in C-PCM": -41.8}, {"member": "GaF₂(H₂O)–NHGa(OH)₂(H₂O)", "ωB97M-V": -6.7, "PBE0-D3(BJ)": -1.9, "r²SCAN-D4": -11.0, "LC-ωPBE-D3(BJ)": 5.2, "ωB97M-V in C-PCM": -30.2}, {"member": "InF₂(H₂O)–NHIn(OH)₂(H₂O)", "ωB97M-V": -13.0, "PBE0-D3(BJ)": 3.0, "r²SCAN-D4": -23.7, "LC-ωPBE-D3(BJ)": 4.3, "ωB97M-V in C-PCM": -52.1}, {"member": "ScF₂(H₂O)–NHSc(OH)₂(H₂O)", "ωB97M-V": -61.8, "PBE0-D3(BJ)": -34.4, "r²SCAN-D4": -58.8, "LC-ωPBE-D3(BJ)": -43.9, "ωB97M-V in C-PCM": -95.4}], "agreement": {"margin": 4.0, "all methods": {"on_each_member's_sign": {"agree": 2, "disagree": 2}, "on_each_pair's_order": {"agree": 4, "disagree": 2}}, "PBE0-D3(BJ) against ωB97M-V": {"on_each_member's_sign": {"agree": 2, "disagree": 0, "too_close_to_tell": 2}, "on_each_pair's_order": {"agree": 4, "disagree": 1, "too_close_to_tell": 1}, "mean_difference": 13.2, "mean_absolute_difference_as_percent_of_the_mean_size": 54.3, "mean_absolute_difference_in_changes_between_members_as_percent_of_their_mean_size": 47.1}, "r²SCAN-D4 against ωB97M-V": {"on_each_member's_sign": {"agree": 4, "disagree": 0}, "on_each_pair's_order": {"agree": 5, "disagree": 0, "too_close_to_tell": 1}, "mean_difference": -3.72, "mean_absolute_difference_as_percent_of_the_mean_size": 21.4, "mean_absolute_difference_in_changes_between_members_as_percent_of_their_mean_size": 25.3}, "LC-ωPBE-D3(BJ) against ωB97M-V": {"on_each_member's_sign": {"agree": 2, "disagree": 2}, "on_each_pair's_order": {"agree": 4, "disagree": 0, "too_close_to_tell": 2}, "mean_difference": 14.6, "mean_absolute_difference_as_percent_of_the_mean_size": 59.8, "mean_absolute_difference_in_changes_between_members_as_percent_of_their_mean_size": 15.2}, "ωB97M-V in C-PCM against ωB97M-V": {"on_each_member's_sign": {"agree": 4, "disagree": 0}, "on_each_pair's_order": {"agree": 5, "disagree": 0, "too_close_to_tell": 1}, "mean_difference": -30.5, "mean_absolute_difference_as_percent_of_the_mean_size": 125.1, "mean_absolute_difference_in_changes_between_members_as_percent_of_their_mean_size": 32.4}}}]}